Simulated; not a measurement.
{"title": "Diffusion of W through ZrN, as an interstitial", "series": ["Guests in ZrN, between the sites", "W in conducting nitrides, between the sites"], "method": "Plane-wave PAW DFT in our DFT code, in a neutral periodic cell of the ideal crystal, of fixed size, at 0 K, with no zero-point energy or spin–orbit coupling. The learned potential PET-OMat-S 1.0 proposed starting structures, and gives none of the values. r²SCAN relaxed them with quicker settings: a 2×2×2 k-mesh, a smearing of 0.2 eV, coarser grids, larger cores for a host's late metals, and plane waves that fade out around 390 eV. r²SCAN's energies are single points at those structures, on a 6×6×6 mesh (interpolated from a coarser one) with that cutoff at 510 eV and a search for lower electronic and magnetic states, and are extrapolated from a smearing of 0.1 eV to none. PBEsol, RPBE and optB86b-vdW gave single points on the coarse mesh, with spin only where r²SCAN has moments and with those structures stretched to each one's own lattice, and take r²SCAN's correction for the mesh. HSE06 did likewise at r²SCAN's lattice, for r²SCAN's lowest form and highest saddle alone, though a hybrid on so coarse a mesh is unreliable in a conductor. As a second code, VASP repeated r²SCAN's single points on the coarse mesh, at 600 eV and with its own PAW datasets, and takes the same correction. It's left out where its run seems to have lost the guest's moment, or didn't converge.", "search": "The potential found 7 forms and tried 43 paths between them. r²SCAN then made 8 relaxations, screened the saddles that could matter by single points, and made 3 climbing-image elastic bands, from bent starts. No saddle's vibrations were calculated. The search lets the guest push out a host atom that stays near, but adds no other defect to the ideal crystal. This is diffusion through the perfect lattice, while in a real film grain boundaries are often much faster.", "definitions": "The migration barrier is the highest saddle of the lowest path found on which the guest can travel without end, over the defect's lowest form. The highest saddle over the guest's own element is the solution energy plus the barrier. The guest comes from body-centred cubic W. A relaxation volume is by how much the defect would swell a free crystal, and directions are on the conventional cell's three axes.", "known_errors": "Interstitials' barriers in compounds haven't been checked against measurements. In tests, a final mesh 1.6 times as dense moved 9 barriers by 0.01 eV on average (0.4% of their size, and 0.03 eV at most), and 21 vacancies' formation energies by 0.03 eV on average (1.4% of their size, and 0.13 eV at most). Cells of twice the size moved 14 barriers by 0.09 eV on average (3.0% of their size, and 0.39 eV at most), and 12 vacancies' formation energies by 0.07 eV on average (2.3% of their size, and 0.29 eV at most). VASP in our DFT code's place moved 7 barriers by 0.01 eV on average (0.3% of their size, and 0.02 eV at most), and 4 vacancies' formation energies by 0.01 eV on average (0.3% of their size, and 0.02 eV at most). The search can miss a lower path or form. Of 53 routes that a test searched again, twice as hard and with other potentials, 4 ended with a saddle or a resting form over 0.1 eV lower, and 2 with one that much higher, by up to 23% of the barrier. ", "host": {"name": "ZrN", "structure": "rock salt", "space_group": "Fm-3m (225)", "r²SCAN lattice constants, Å": [4.586, 4.586, 4.586], "r²SCAN bulk modulus, GPa": 262, "supercell": "128 sites, at least 12.97 Å from their images", "formation energy, eV per atom": {"r²SCAN": -1.94, "PBEsol": -1.94, "RPBE": -1.54, "optB86b-vdW": -1.95, "r²SCAN in VASP": -1.95}, "r²SCAN mean Bader charges, e": {"Zr": 1.98, "N": -1.98}, "r²SCAN chemical potentials, in eV from the pure elements'": {"Zr-rich (where N vacancies cost nothing)": {"Zr": -0.4, "N": -3.48}, "N-rich (where Zr vacancies cost nothing)": {"Zr": -2.62, "N": -1.26}}}, "values": {"migration barrier, eV": {"r²SCAN": 1.71, "PBEsol": 1.52, "RPBE": 1.52, "optB86b-vdW": 1.54, "HSE06": 1.8, "r²SCAN in VASP": 1.71}, "solution energy, eV": {"r²SCAN": 10.73, "PBEsol": 10.77, "RPBE": 10.26, "optB86b-vdW": 10.61, "r²SCAN in VASP": 10.75}, "highest saddle over the guest's own element, eV": {"r²SCAN": 12.43, "PBEsol": 12.29, "RPBE": 11.78, "optB86b-vdW": 12.14, "r²SCAN in VASP": 12.46}, "directions": "That barrier is for travel in all three dimensions.", "agreement": "r²SCAN, PBEsol, RPBE and optB86b-vdW put the migration barrier from 1.52 to 1.71 eV, a spread of 11% of r²SCAN's value."}, "rates": {"about": "Each is log₁₀ of a rate in s⁻¹, as ν exp(−E/kT) with that functional's energy. ν is 4.9 THz, the frequency in a sine-shaped well of the limiting hop's r²SCAN height, length and mass. That leaves out the entropy and the number of equivalent hops, which can add two or more decades, and an error of 0.1 eV is 0.75 decades at 400 °C.", "one interstitial's passages over the highest saddle": {"100 °C": {"r²SCAN": -10.4, "PBEsol": -7.8, "RPBE": -7.8, "optB86b-vdW": -8.1}, "400 °C": {"r²SCAN": -0.1, "PBEsol": 1.3, "RPBE": 1.3, "optB86b-vdW": 1.2}, "800 °C": {"r²SCAN": 4.7, "PBEsol": 5.6, "RPBE": 5.6, "optB86b-vdW": 5.5}}}, "the lowest form, in r²SCAN": {"form": "The guest lies off the sites, 1.15 Å from the nearest. Empty or shared site: Zr (1.2 Å from the guest). An atom of Zr (2.3 Å from the guest) lies off the sites, 2.09 Å from an atom of N.", "guest's nearest atoms' distances, Å": {"N": [2.02, 2.02, 2.02], "Zr": [2.28, 2.61, 2.61, 2.61]}, "guest's Bader charge, e": 0.44, "guest's Bader volume, Å³": 14.9, "guest's moment, μB": 0.0, "relaxation volume, Å³": 26.3, "atoms around the guest (x y z from it, Å)": "N -1.84 0.59 0.59; N 0.59 -1.84 0.59; N 0.59 0.59 -1.84; Zr 1.32 1.32 1.32; Zr -1.78 -1.78 0.68; Zr -1.78 0.68 -1.78; Zr 0.68 -1.78 -1.78; N -1.71 -1.71 -1.71; Zr -1.57 0.65 2.90; Zr -1.57 2.90 0.65; Zr 0.65 -1.57 2.90; Zr 0.65 2.90 -1.57; Zr 2.90 0.65 -1.57; Zr 2.90 -1.57 0.65; N 0.73 3.24 0.73; N 0.73 0.73 3.24; N 3.24 0.73 0.73"}, "the highest saddle, in r²SCAN": {"on a hop in which": "the guest moves 1.36 Å", "guest's nearest atoms' distances, Å": {"N": [1.86, 2.18, 2.19, 2.26], "Zr": [2.38]}, "guest's Bader charge, e": 0.81, "guest's Bader volume, Å³": 13.2, "guest's moment, μB": 0.0, "relaxation volume, Å³": 26.8, "atoms around the guest (x y z from it, Å)": "N -0.93 1.01 1.25; N -0.69 -1.52 -1.40; N 1.52 0.71 -1.41; N 1.49 -1.48 0.84; Zr -1.05 1.06 -1.86; Zr -0.98 -1.90 1.16; Zr 1.89 1.00 1.17; Zr 1.64 -1.63 -1.49; Zr -3.08 0.76 0.88; Zr -0.75 3.13 0.88"}, "path": {"about": "Energies here are r²SCAN's with the quicker settings, over form A, which is the lowest with the final ones. These hops can be repeated without end, and each round advances the guest by 1.62 Å along [1 -1 0] on average.", "forms": {"A": {"energy, eV": 0.0, "form": "The guest lies off the sites, 1.15 Å from the nearest. Empty or shared site: Zr (1.2 Å from the guest). An atom of Zr (2.3 Å from the guest) lies off the sites, 2.09 Å from an atom of N."}}, "hops": [{"from": "A", "to": "A", "in which": "the guest moves 1.36 Å", "top, eV": 1.63}, {"from": "A", "to": "A", "in which": "the guest moves 1.33 Å and an atom of Zr moves 1.31 Å", "top, eV": 0.97}]}, "run_times": ["r²SCAN relaxation of the perfect supercell, in our DFT code (128 atoms): 57 s on 16 vCPUs (AMD EPYC).", "r²SCAN single points at the full cutoff, on the fine mesh with a search for lower electronic states, and on the coarse mesh, in our DFT code, 4 runs (128 to 129 atoms): 1,172 to 2,386 s each on 16 vCPUs (Intel Xeon).", "single points in PBEsol, RPBE, optB86b-vdW, in our DFT code, 2 runs (128 to 129 atoms): 121 to 938 s each on 8 vCPUs (AMD EPYC, Intel Xeon).", "relaxations of a reference crystal or molecule in each functional, in our DFT code, 8 runs (1 to 2 atoms): 6 to 15 s each on 8 vCPUs (AMD EPYC).", "a search for forms and paths with the learned potential PET-OMat-S 1.0, which only proposes structures (129 atoms): 1,336 s on 8 vCPUs (AMD EPYC).", "a stretch of the search for the lowest path, which is many r²SCAN relaxations and elastic bands, in our DFT code, 3 runs (129 atoms): 2 to 4,003 s each on 16 vCPUs (AMD EPYC).", "single points in HSE06, in our DFT code (129 atoms): 4,450 s on 32 vCPUs (Intel Xeon)."]}